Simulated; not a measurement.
{"formula": "CoSb2Se4", "space_group": "C2/m", "property": "a calculation that gave no result", "of": {"calculation": "a Mössbauer calculation", "settings": {"element": "Sb"}}, "method": {"name": "a Mössbauer calculation, for the crystal as relaxed in r²SCAN+rVV10", "program": "dft"}, "notes": ["The remaining notes are on the crystal's structure and ground state.", "Without a U, the gap in r²SCAN+rVV10 of a compound with moments on an open d shell can be several times too narrow.", "r²SCAN+rVV10 can choose the wrong magnetic order, or give one to a crystal that really has none."], "structure": {"cell": {"a": 12.669, "b": 3.943, "c": 15.395, "beta": 114.13}, "sites": [["Co", "2a", 0, 0, 0], ["Co", "2d", 0, 0.5, 0.5], ["Sb", "4i", 0.1467, 0, 0.3747], ["Sb", "4i", 0.223, 0, 0.8672], ["Se", "4i", 0.1494, 0, 0.1662], ["Se", "4i", 0.1489, 0, 0.547], ["Se", "4i", 0.3874, 0, 0.0403], ["Se", "4i", 0.4853, 0, 0.3283]], "relaxed_in": "r²SCAN+rVV10", "starting_structure": "a guess, made by putting other elements into another crystal's structure, and relaxing or resizing it with learned potentials"}, "ground_state": {"method": "r²SCAN+rVV10", "program": "dft", "energy_above_hull_meV_per_atom": 59, "magnetic_order": "antiferromagnetic"}, "notes_on_the_results": {"notes": ["The electrons settled in another state when they were calculated again."]}, "run_times": {"this_calculation": ["r²SCAN+rVV10 single point with electric field gradients, 3 runs (28 atoms, 60 k-points, spin-polarised): 89 s to 7.4 min each on 16 vCPUs (AMD EPYC), summing to 11 min."]}}